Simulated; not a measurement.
{"formula": "RbK2CmV2O8", "space_group": "P-3m1", "property": "Bader charges", "method": {"name": "r²SCAN, with Bader's analysis of the density", "program": "our DFT code", "known_error": "In our tests on over 100 crystals, our DFT code's and VASP's mean charges of an element differed by 0.01 e in the median, and by about 0.3 e at most, in perchlorates, where our DFT code's match a calculation with all the electrons."}, "notes": ["Sites are numbered by element in the order of the structure's list, and are given only where an element's atoms differ by 0.05 e or more.", "A Bader charge is not an oxidation state: in a salt it's usually smaller, and in an alloy it also counts how the atoms share the space.", "Our own script averages the atoms' charges, and gives any maximum of the density on a bond between two like atoms of a non-metal or metalloid to those atoms.", "The values leave out spin–orbit coupling.", "The remaining notes are on the crystal's structure and ground state.", "Nearly all the compounds of Cm from which the hull is built are copies of like elements' compounds, so a missing competing phase is likelier than usual.", "The gap in r²SCAN is typically 20 to 30% too narrow, by our tests.", "With spin–orbit coupling a gap in r²SCAN is usually too narrow, so it needn't be nearer the real one than the gap without.", "r²SCAN can choose the wrong magnetic order, or give one to a crystal that really has none."], "values": {"mean_charges_e": {"Rb": 0.89, "K": 0.86, "Cm": 2.18, "V": 2.24, "O": -1.16}, "charges_of_unlike_sites_e": {"O1": -1.03, "O2": -1.2}, "mean_basin_volumes_Å3": {"Rb": 26.8, "K": 19.5, "Cm": 17.2, "V": 7.6, "O": 17.9}}, "structure": {"cell": {"a": 6.021, "c": 7.688}, "sites": [["Rb", "1a", 0, 0, 0], ["K", "2d", "1/3", "2/3", 0.3105], ["Cm", "1b", 0, 0, 0.5], ["V", "2d", "1/3", "2/3", 0.7608], ["O", "2d", "1/3", "2/3", 0.9753], ["O", "6i", 0.1777, 0.8223, 0.6808]], "relaxed_in": "r²SCAN", "starting_structure": "a guess, made by putting other elements into another crystal's structure, with its cell estimated from like compounds, by learned potentials and a fit to DFT's volumes"}, "ground_state": {"method": "r²SCAN", "program": "our DFT code", "energy_above_hull_meV_per_atom": 10, "magnetic_order": "antiferromagnetic"}, "run_times": {"this_property": ["Our DFT code, r²SCAN single point with Bader charges (28 atoms, 72 k-points, spin-polarised): 44 s on 16 vCPUs (Intel Xeon)."]}}